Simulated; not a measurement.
{"formula": "FrK2TaTe4", "space_group": "I-42m", "property": "relaxed structure and formation energy", "method": {"name": "r²SCAN+rVV10", "program": "dft", "known_error": "On compounds with a large volume per atom in our tests, it missed measured formation enthalpies by 0.06 eV per atom and volumes by 1.7% on average."}, "notes": ["A learned potential took the relaxation's first steps, and DFT finished it. No distortion of lower symmetry was looked for, except any that an order of spins or orbitals brings, so the crystal may be unstable against one.", "The values with spin–orbit coupling rest on a further run, with no atom moved. All the others leave it out.", "The hull is built from a list of measured and predicted phases of these elements, in the same method. Most of those were relaxed by a learned potential and then loosely by DFT, which in a few left the potential's cell as it was.", "Our list of phases has no other structure of this formula, so none was compared.", "Nearly all the compounds of Fr from which the hull is built are copies of like elements' compounds, so a missing competing phase is likelier than usual.", "Francium has no stable isotope, so this crystal is radioactive.", "The gap in r²SCAN+rVV10 is typically 20 to 30% too narrow, by our tests."], "structure": {"cell": {"a": 8.48, "c": 9.287}, "sites": [["Fr", "2a", 0, 0, 0], ["K", "4c", 0, 0.5, 0], ["Ta", "2b", 0, 0, 0.5], ["Te", "8i", 0.1791, 0.1791, 0.3378]], "relaxed_in": "r²SCAN+rVV10", "before_relaxation": {"source": "a guess, made by putting other elements into another crystal's structure, with its cell estimated from like compounds, by learned potentials and a fit to DFT's volumes", "space_group": "I-42m", "cell": {"a": 8.611, "c": 9.276}, "sites": [["Fr", "2a", 0, 0, 0], ["K", "4c", 0, 0.5, 0], ["Ta", "2b", 0, 0, 0.5], ["Te", "8i", 0.1775, 0.1775, 0.3371]]}}, "values": {"formation_energy_eV_per_atom": -0.92, "energy_above_hull_meV_per_atom": 15, "band_gap_eV": 1.48, "gap_is_direct": true, "least_direct_gap_eV": 1.48, "density_g_per_cm3": 4.94, "volume_Å3_per_atom": 41.74, "magnetic_order": "none", "formation_energy_with_spin_orbit_eV_per_atom": -0.92, "band_gap_with_spin_orbit_eV": 1.38, "least_direct_gap_with_spin_orbit_eV": 1.38, "dimensions_of_bonding": 3, "is_polar": false, "nearest_neighbours_Å": {"Ta–Te": 2.62, "K–Te": 3.46, "Fr–Te": 3.8}, "neighbours": {"Fr": "8 Te (4 at 3.80 and 4 at 4.13 Å) [FrTe₈ triangular dodecahedron]", "K": "4 Te at 3.46 Å [KTe₄, with angles of 76 and 128°]", "Ta": "4 Te at 2.62 Å [TaTe₄ tetrahedron]", "Te": "1 Ta at 2.62 Å, 2 K at 3.46 Å and 2 Fr at 3.80 and 4.13 Å"}, "lowest_mixture_of_other_formulas": [{"formula": "K3TaTe4", "space_group": "Pnma", "share_of_atoms": 0.667, "formation_energy_eV_per_atom": -0.943, "structure_is_by_analogy": true}, {"formula": "Fr3TaTe4", "space_group": "I-43m", "share_of_atoms": 0.333, "formation_energy_eV_per_atom": -0.92, "structure_is_by_analogy": true}], "energy_above_that_mixture_meV_per_atom": 15}, "notes_on_the_results": {"notes": ["The formation energy is relative to bcc Fr (a calculated form, as the solid has never been made), bcc K, bcc Ta and trigonal Te.", "The relaxed crystal is itself among the listed phases, one built by analogy with a form of CsK₂TaTe₄.", "No moments survive from a start with parallel spins.", "The band gap is direct, at the zone-boundary point k = (0, 0, 1). Here k is in the reciprocal axes of the conventional cell."]}, "run_times": {"relaxation_and_ground_state": ["The learned potential PET-MAD, first guess at the structure, which DFT may not use (8 atoms): 8 s on 4 vCPUs (AMD EPYC).", "r²SCAN+rVV10 single point, 2 runs (8 atoms, 3×3×3 k-mesh): 21 s and 52 s (spin-polarised) on 4 vCPUs (AMD EPYC).", "r²SCAN+rVV10 relaxation (8 atoms, 3×3×3 k-mesh, 7 steps): 2.2 min on 4 vCPUs (AMD EPYC).", "r²SCAN+rVV10 relaxation (8 atoms, 5×5×5 k-mesh, 2 steps): 26 s on 16 vCPUs (AMD EPYC).", "r²SCAN+rVV10 single point with band energies, 2 runs (8 atoms, 3×3×3 k-mesh): 24 s (bands at 3 k-points) and 62 s (bands at 38 k-points) on 4 vCPUs.", "r²SCAN+rVV10+SOC single point with band energies (8 atoms, 3×3×3 k-mesh, bands at 8 k-points): 36 s on 16 vCPUs (AMD EPYC).", "Together these used 37 vCPU-minutes."]}}